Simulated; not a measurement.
{"reaction": "SiF(OCH3)3 + HF → SiF2(OCH3)2 + CH3OH", "what": "Protolysis in the gas: the F of HF takes the place of CH3O on Si, and that leaves with its H.", "about": "One reaction of two uncharged molecules in the gas. The first is a precursor for atomic layer or chemical vapour deposition, a fragment of one or the product of its earlier exchanges, and the other a co-reactant, etchant, by-product or radical that it may meet. Such reactions run where doses overlap, and are only analogues of those on a surface. The reaction was listed by rule, so the same pair may react faster in another way, and its molecules may never have been made. Each is taken as a monomer, though some, such as BH3 and many of Al's, dimerise. Formulas show which atoms are joined, and no multiple bonds.", "method": {"program": "PySCF 2.15.1, in Gaussian basis sets with density fitting. Elements beyond Kr have scalar-relativistic core potentials, and lighter ones no relativity.", "search": "The learned potential OrbMol-v2 searched each molecule's shapes, conformers and spins. It sought the path from random guesses with the bonds half made, and by drawing the free molecules together, and followed each saddle down on both sides. Isomers of one complex are taken to interconvert freely.", "structures": "The lowest few forms of each molecule and the lowest path's saddles were relaxed in ωB97X-D3(BJ), in def2-TZVP with def2-SVP on C and H. So were that path's intermediates, and the reactants' complex and the deepest one where the potential binds them by over 34 kJ/mol, in one whole spin. That functional also gave the harmonic vibrations (by finite differences), the dipoles, the Mayer bond orders and the Hirshfeld charges, whose free atoms are spherical, spin-restricted Hartree–Fock ones.", "energies": "Single points on those structures in def2-TZVPD, with no counterpoise correction. ωB97M-V is the main method, and each molecule has the spin that is lowest in it. Open shells are unrestricted, and so is a singlet saddle, pair's complex or molecule with a partly filled d shell, where ωB97X-D3(BJ) finds that lower. Those states were tested for stability only in that functional, from which the others start. The d⁰ molecules of Cr, Ru and Os were tested too, unless a doubt says otherwise, but are taken as open shells only where all four functionals prefer that by 8 kJ/mol or more, since exact exchange favours it. Other singlet molecules are restricted and untested. r²SCAN has no exact exchange, and usually puts barriers too low. Spin–orbit coupling is left out, but for the levels of free O, OH and halogen atoms, which are from separate first-order PBE0 runs in our DFT code.", "CCSD(T)": "On restricted Hartree–Fock orbitals with a frozen core, in def2-TZVPP, plus MP2's change on going to def2-QZVPP. It isn't extrapolated to a complete basis. Transition metals' outer s and p shells, and the d shells of Ga to Br and In to I, are correlated in these valence bases with no counterpoise correction, which overbinds their saddles and complexes (by up to 26 kJ/mol, or 39%, in a few tests in MP2).", "thermal_terms": "Ideal gases at 1 bar, of rigid rotors with unscaled harmonic vibrations, each in one conformer. The entropy of modes under about 100 cm⁻¹ is damped by Grimme's formula. All the methods share these terms.", "rates": "Transition-state theory from the free reactants over each saddle, with Eckart's tunnelling. That is in series with their meeting, as hard spheres 5 Å across, and with the products' parting, by detailed balance with such a meeting (or for a single product, with its falling apart at kT/h). They're forward rates, in the limit of high pressure, with any complex in a steady state. An error of 10 kJ/mol changes one eightfold at 300 °C. The shared entropies' error can be tenfold too, and isn't in the spread."}, "known_errors": ["Against measurements on small molecules, ωB97M-V missed three of our five marks. Its reaction enthalpies are off by 7 kJ/mol on average (8%) in 27 cases with no transition metal, which passed, and by 20 (24%) in 14 with one, which missed. Its 16 rates of abstraction are off threefold on average, which passed. Its 12 other rates are off twentyfold, and their changes between like cases by 106%, which missed. The worst are its only two of transition metals: Ti(NMe2)4 with NH3 is ten million times too slow, for no known reason, and Fe(CO)4 with H2, which changes spin, 20,000 times too fast. Its 20 activation energies are off by 7 kJ/mol (42%), which missed. In that order CCSD(T), which lacks that Ti case, is off by 6%, 16%, elevenfold, eightfold and 21%. Four more cases have no calculated rate. Nearly all the rates are of silanes and germanes, and none is of Mo, W, Ru, Rh or Ir, nor of an exchange between centres, a silylation, an addition to an oxo or a transfer of O.", "In 47 random cases with a rate, most of them small, a separate search from other random starts gave one over ten times higher in 1 (2%), by 300,000 times, and over ten times lower in 2.", "DFT refines only the potential's lowest saddle for a stage, unless that fails. "], "molecules": {"SiF(OCH3)3": {"spin": "singlet", "reacting_bonds": ["Si–O 1.62 Å, order 1.24"], "charges_e": ["Si +0.57"], "dipole_D": 0.27, "symmetry_number": 3}, "HF": {"spin": "singlet", "reacting_bonds": ["H–F 0.93 Å, order 0.97"], "dipole_D": 1.9, "symmetry_number": 1}, "SiF2(OCH3)2": {"spin": "singlet", "reacting_bonds": ["Si–F 1.58 Å, order 1.16"], "charges_e": ["Si +0.60"], "dipole_D": 2.44, "symmetry_number": 1}, "CH3OH": {"spin": "singlet", "reacting_bonds": ["H–O 0.96 Å, order 0.98"], "dipole_D": 1.78, "symmetry_number": 1}}, "reaction_enthalpy_at_298_K_kJ_mol": {"ωB97M-V": -33.2, "PW6B95-D3(BJ)": -35.4, "PBE0-D3(BJ)": -33.3, "r²SCAN-D4": -36.8, "CCSD(T)": -33.6, "range": "3.6 kJ/mol, 10% of their mean size", "signs": "agree"}, "of_which_zero_point_kJ_mol": 5.6, "reaction_entropy_at_298_K_J_mol_K": 30.7, "ωB97M-V_reaction_free_energy_at_1_bar_kJ_mol": {"100 °C": -45.1, "200 °C": -48.7, "300 °C": -52.2, "400 °C": -55.7}, "paths": [{"whole_spin": "singlet", "tries": 208, "path": "The lowest found. A lower one may exist.", "stages": [{"saddle_between": "the reactants' complex and the products' complex, by descents on the potential, whose saddle is like this one", "imaginary_mode_cm-1": "526i", "enthalpy_over_the_free_reactants_at_298_K_kJ_mol": {"ωB97M-V": 44.7, "PW6B95-D3(BJ)": 44.7, "PBE0-D3(BJ)": 45.5, "r²SCAN-D4": 35.1, "CCSD(T)": 55.2, "range": "20.1 kJ/mol, 45% of their mean size", "signs": "agree"}, "of_which_zero_point_kJ_mol": 6.2, "entropy_at_298_K_J_mol_K": -158.5, "parting": ["Si–O 1.77 Å, order 0.80", "H–F 1.25 Å, order 0.36"], "forming": ["Si–F 2.06 Å, order 0.46", "H–O 1.11 Å, order 0.59"], "charge_on_the_first_reactants_atoms_e": 0.08, "structure_Å": "C 0.00 0.00 0.00; H 0.49 0.87 0.46; H 0.75 -0.80 -0.12; H -0.80 -0.37 0.66; O -0.53 0.42 -1.25; Si -1.01 -0.50 -2.50; F -1.14 0.66 -3.61; O -2.74 -0.86 -2.53; C -3.73 0.18 -2.42; H -3.58 0.75 -1.49; H -3.64 0.84 -3.28; H -4.72 -0.30 -2.41; O -0.04 -1.52 -3.28; C 0.50 -2.77 -2.88; H 0.95 -2.72 -1.88; H -0.29 -3.54 -2.87; H 1.27 -3.05 -3.62; F -1.48 -2.00 -1.17; H -2.53 -1.57 -1.70"}], "lowest_complexes_found": [{"what": "the reactants' complex", "enthalpy_over_the_free_reactants_at_298_K_kJ_mol": {"ωB97M-V": -33.4, "PW6B95-D3(BJ)": -31.8, "PBE0-D3(BJ)": -35.1, "r²SCAN-D4": -36.1, "range": "4.3 kJ/mol, 13% of their mean size", "signs": "agree"}, "entropy_at_298_K_J_mol_K": -116.1, "parting": ["Si–O 1.64 Å, order 1.11", "H–F 0.95 Å, order 0.92"], "forming": ["Si–F 3.71 Å, order 0.00", "H–O 1.64 Å, order 0.09"], "charge_on_the_first_reactants_atoms_e": 0.12}]}], "rates": {"°C": [100, 200, 300, 400], "log10_rate_constant_cm3_per_molecule_and_s": {"ωB97M-V": [-20.8, -19.2, -18.2, -17.4], "PW6B95-D3(BJ)": [-20.8, -19.2, -18.2, -17.4], "PBE0-D3(BJ)": [-20.9, -19.3, -18.3, -17.5], "r²SCAN-D4": [-19.4, -18.2, -17.3, -16.7], "CCSD(T)": [-22.3, -20.4, -19.1, -18.2], "range": [2.9, 2.2, 1.8, 1.5]}, "ωB97M-V_log10_chance_per_collision": [-11.5, -10.0, -9.0, -8.3], "ωB97M-V_limited_at_300_°C_by": "a saddle", "ωB97M-V_tunnelling_factor_at_the_highest_saddle": [1.2, 1.1, 1.1, 1.1]}, "run_times": ["search over shapes, conformers and spins, with the learned potential OrbMol-v2, 4 runs (2 to 17 atoms): 12 to 63 s each on 4 vCPUs (AMD EPYC).", "ωB97X-D3(BJ) relaxations and vibrations, and single points in four functionals, in PySCF, 2 runs (13 to 17 atoms): 602 to 815 s each on 8 vCPUs (AMD EPYC).", "ωB97X-D3(BJ) relaxations and vibrations, and single points in four functionals, in PySCF, 2 runs (2 to 6 atoms): 10 to 31 s each on 4 vCPUs (AMD EPYC).", "search for a reaction's path, with the learned potential OrbMol-v2, 2 runs (19 atoms): 541 to 740 s each on 16 vCPUs (AMD EPYC).", "ωB97X-D3(BJ) saddle search and vibrations, and single points in four functionals, in PySCF (19 atoms): 1,071 s on 8 vCPUs (AMD EPYC).", "ωB97X-D3(BJ) relaxation of a complex, its vibrations, and single points in four functionals, in PySCF (19 atoms): 1,591 s on 8 vCPUs (Intel Xeon).", "CCSD(T) in a triple-zeta basis, and MP2 in that and a quadruple-zeta one, in PySCF, 2 runs (17 to 19 atoms): 2,652 to 5,968 s each on 32 vCPUs (AMD EPYC, Intel Xeon).", "CCSD(T) in a triple-zeta basis, and MP2 in that and a quadruple-zeta one, in PySCF, 2 runs (2 to 6 atoms): 4 to 21 s each on 4 vCPUs (AMD EPYC).", "CCSD(T) in a triple-zeta basis, and MP2 in that and a quadruple-zeta one, in PySCF (13 atoms): 1,548 s on 16 vCPUs (AMD EPYC)."]}